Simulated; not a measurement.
{"formula": "Sr3ZrSi2O9", "space_group": "P2_1/c", "property": "Bader charges", "method": {"name": "r²SCAN, with Bader's analysis of the density", "program": "our DFT code", "known_error": "In our tests on over 100 crystals, our DFT code's and VASP's mean charges of an element differed by 0.01 e in the median, and by about 0.3 e at most, in perchlorates, where our DFT code's match a calculation with all the electrons."}, "notes": ["Sites are numbered by element in the order of the structure's list, and are given only where an element's atoms differ by 0.05 e or more.", "A Bader charge is not an oxidation state: in a salt it's usually smaller, and in an alloy it also counts how the atoms share the space.", "Our own script averages the atoms' charges, and gives any maximum of the density on a bond between two like atoms of a non-metal or metalloid to those atoms.", "The remaining notes are on the crystal's structure and ground state.", "The gap in r²SCAN is typically 20 to 30% too narrow, by our tests."], "structure": {"cell": {"a": 7.597, "b": 10.368, "c": 10.943, "beta": 91.24}, "sites": [["Sr", "4e", 0.1182, 0.1594, 0.0804], ["Sr", "4e", 0.3688, 0.0796, 0.3856], ["Sr", "4e", 0.3697, 0.6841, 0.4053], ["Zr", "4e", 0.1192, 0.5582, 0.1122], ["Si", "4e", 0.1679, 0.6271, 0.6897], ["Si", "4e", 0.4069, 0.137, 0.7966], ["O", "4e", 0.0821, 0.5074, 0.7628], ["O", "4e", 0.0889, 0.1104, 0.5078], ["O", "4e", 0.1061, 0.7302, 0.2334], ["O", "4e", 0.1462, 0.6014, 0.5453], ["O", "4e", 0.3147, 0.0051, 0.7486], ["O", "4e", 0.3259, 0.6118, 0.0176], ["O", "4e", 0.359, 0.2368, 0.2154], ["O", "4e", 0.3797, 0.6132, 0.7315], ["O", "4e", 0.3813, 0.1646, 0.9401]], "relaxed_in": "r²SCAN", "starting_structure": "a guess, made by putting other elements into another crystal's structure, and relaxing or resizing it with learned potentials"}, "values": {"mean_charges_e": {"Sr": 1.65, "Zr": 2.68, "Si": 3.31, "O": -1.58}, "charges_of_unlike_sites_e": {"O1": -1.6, "O2": -1.39, "O3": -1.61, "O4": -1.64, "O5": -1.61, "O6": -1.39, "O7": -1.63, "O8": -1.71, "O9": -1.64}, "mean_basin_volumes_Å3": {"Sr": 16.9, "Zr": 10.4, "Si": 2.8, "O": 16.5}}, "ground_state": {"method": "r²SCAN", "program": "our DFT code", "energy_above_hull_meV_per_atom": 0, "magnetic_order": "none"}, "run_times": {"this_property": ["Our DFT code, r²SCAN single point with Bader charges (60 atoms, 54 k-points): 49 s on 16 vCPUs (AMD EPYC)."]}}